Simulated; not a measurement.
{"property": "local vibrational modes of a defect", "host": "zinc-blende InP", "formula": "InP", "defect": "S on a site of P paired with an interstitial H", "symbol": "S_P–H_i", "charge": "0", "space_group_of_the_host": "F-43m", "series": ["Local modes of an interstitial H paired with another defect, in zinc-blende InP", "Local modes of S_P–H_i in zinc-blende InP, by charge", "Local modes of S_P–H_i(0) across hosts"], "method": "Every value is calculated by DFT, and not measured, in the plane-wave PAW program VASP 6.6.1, and is in the meta-GGA r²SCAN unless it's under another method's name. The cell has 64 sites, on the lattice of r²SCAN in our DFT code, with a shifted 2×2×2 k-mesh, a cutoff of 500 eV and the PAW files H_GW, In_d, P_GW and S_GW. Each run began with a rough one in PBEsol. The form and spin that it starts from were the lowest at this charge in HSE06, in a search of many sites, shapes and spins in our DFT code, on an earlier build, in which this charge is stable for some Fermi levels. That leaves out states whose carrier spreads into the host's bands. Such a search misses a lower form in about 4% of cases. r²SCAN relaxed that start, and moved each light atom (H#1 and S#2) by ±0.02 Å along three axes. The other force constants began as the perfect supercell's in r²SCAN, with guessed springs for new bonds. Those that a local mode needs were then calculated, by further moves along it, until at least 95% of it lay along calculated moves. That analysis is by our own code. To compare methods, r²SCAN, the screened hybrid HSE06 and the GGAs PBEsol and RPBE were each set to relax the defect in a cell of 64 sites with one k-point, and to move it there along the highest of those modes, up to three (only the highest of a degenerate set), allowing for a small change in their shape. All keep that one lattice. Each method's own would change its values. A stretch's anharmonic levels solve Schrödinger's equation on r²SCAN's curve along that mode alone. That leaves out its coupling to bends, rotation and the neighbours' own motion, which matters most for H between two atoms or in a strong hydrogen bond. There is no dispersion term, spin–orbit coupling, temperature or zero-point expansion of the lattice.", "lab_check": "For modes of H, r²SCAN passed a check against 43 measured lines, mostly stretches, in Si, Ge, III–V and II–VI compounds and oxides. Taking the anharmonic fundamental where one is given, it was 3.3% off on average and 12% at worst, and its changes between defects in one host were 15% off, with the right sign in all 61 that were over 3%. Ten of those stretches have only a harmonic value, which was 5% too high on average. With the same anharmonic shifts, HSE06 was about 4% off (mostly too high), PBEsol 6% (mostly too low) and RPBE 3%. For modes of heavier atoms, r²SCAN passed a check against 45 measured lines in semiconductors, with none in an oxide. It found no mode for one. Its harmonic values of the rest were 2.0% off on average and 9% at worst, and its changes between defects in one host were 8% off, with the right sign in 269 of the 270 that were over 3%. HSE06 was about 2% off, and PBEsol and RPBE 3 to 4% too low. Over both H and heavier atoms, 45 isotope shifts were 4.6% off. Most of the measured lines were read in abstracts, reviews and tables, and no mode in a gap of the host's bands was among them.", "known_error": "No larger cell was tried in this host. In silicon, a cell of this size with this k-mesh mostly gave wavenumbers up to 3% lower than one of 216 sites, and another structure for H beside Pt or Ag. Harder PAW files at 950 eV changed 115 defects' modes by 0.5% on average and 7% at most. Moving every atom changed three defects' by at most 0.2%. A mode near a band's edge can count as local in one cell and not in another, and one can be missed if it's weakly localised, above all in a gap, or if it lies mostly on a displaced neighbour. Under 1,000 cm⁻¹ HSE06's values, which come from its forces, are now and then rough. ", "definitions": "A local mode here lies outside the perfect crystal's phonon bands (over 1% above their top, or in a gap and 2.5% clear of them), and has at least 30% of its kinetic energy on the light atoms and their neighbours. The defect's other atoms may have modes of their own, which are given apart, and only where they were calculated and lie over 2% above the bands. The point group is that of the atoms within about 3 Å of the defect, to 0.05 Å. Modes that it makes degenerate are given as one, at their mean, since the cell's shape and its k-points can split them, and can lower the point group too. Wavenumbers are harmonic unless they're called anharmonic, and are for each element's commonest isotope. Whether a mode shows in infrared absorption or Raman scattering isn't calculated. A light atom's force constants and own wavenumbers are with every other atom held, along its three principal axes, and aren't lines of a spectrum. Its quartiles are those of the wavenumbers among which its kinetic energy along that axis is shared once all atoms move. Inside the host's bands these are rough, since they rest mostly on the perfect crystal's force constants, and are no sharp lines. A small v is a vacancy.", "notes": ["In the search r²SCAN preferred a somewhat different structure, so in r²SCAN this one may be metastable."], "structure_in_r²SCAN": {"shape": "One H lies between the sites, with 1 In at 1.87 Å. One S lies on a 4-fold site of P, with 4 In at 2.59 to 3.24 Å. Those two atoms are 5.11 Å apart.", "point_group": "C3v", "atoms_Å": {"H#1": "0.000 0.000 0.000", "S#2": "-2.953 -2.948 2.953", "In#3": "-1.081 -1.082 1.080", "In#4": "-4.456 -4.454 1.486", "In#5": "-1.486 -4.455 4.456", "In#6": "-4.462 -1.486 4.462"}, "largest_force_left_eV/Å": 0.008}, "electrons_in_r²SCAN": {"net_spin_μB": 0, "least_gap_within_one_spin_at_the_k_point_eV": 2.02, "energies_of_other_net_spins_above_it_unrelaxed_with_64_sites_and_one_k_point_eV": {"2 μB": 2.03}}, "top_of_the_host's_phonon_bands_in_r²SCAN": "341 cm⁻¹, from the force constants of a perfect cell of 216 sites. Those lack the long-range field of the longest longitudinal optical waves, which may lie higher, or in a gap. Without that field a gap among the optical bands can also close, and a mode in it then isn't listed.", "local_modes": [{"r²SCAN_wavenumber_cm⁻¹": 1335, "degeneracy": 1, "lies": "291% above the host's phonon bands", "motion": "It mainly stretches In#3–H#1.", "shares_of_its_kinetic_energy": {"H#1": 0.99}, "moves_for_a_longest_of_1": {"H#1": "0.57 0.58 -0.58"}, "changes_of_bonds_with_those_moves": {"H#1–In#3": 1.01}, "direction_of_H#1's_move": "0° from a ⟨111⟩ direction", "isotopes_in_r²SCAN": [{"change": "D in place of H at H#1", "wavenumber_cm⁻¹": 947, "shift_cm⁻¹": -387.7, "ratio_of_H's_to_D's": 1.409}], "anharmonic_in_r²SCAN": {"fundamental_cm⁻¹": "not given, as the stretch pulls on the neighbours too hard for one coordinate to describe it, which makes its harmonic value rough too", "change_in_In#3–H#1_in_Å_and_energy_in_eV": ["-0.404 0.985", "-0.202 0.180", "0.000 0.000", "0.202 0.106", "0.404 0.344", "0.606 0.642"]}, "by_method_with_64_sites_and_one_k_point_cm⁻¹": {"r²SCAN": 1333, "HSE06": 1357, "PBEsol": 1272, "RPBE": 1256}, "methods'_range_as_%_of_their_mean": 7.7}, {"r²SCAN_wavenumber_cm⁻¹": 705, "degeneracy": 2, "split_in_this_cell_into_cm⁻¹": [707, 704], "lies": "107% above the host's phonon bands", "motion": "H#1 moves across its bond to In#3: a bend, or wag.", "shares_of_its_kinetic_energy": {"H#1": 0.97}, "isotopes_in_r²SCAN": [{"change": "D in place of H at H#1", "wavenumber_cm⁻¹": 509, "shift_cm⁻¹": -195.9, "ratio_of_H's_to_D's": 1.385}], "by_method_with_64_sites_and_one_k_point_cm⁻¹": {"r²SCAN": 737, "HSE06": 734, "PBEsol": 692, "RPBE": 705}, "methods'_range_as_%_of_their_mean": 6.3}, {"r²SCAN_wavenumber_cm⁻¹": 256, "degeneracy": 2, "split_in_this_cell_into_cm⁻¹": [256, 256], "lies": "in the gap between the host's phonon bands, from 179 to 295 cm⁻¹", "shares_of_its_kinetic_energy": {"S#2": 0.82, "In#4": 0.04, "In#5": 0.04, "In#6": 0.03}, "isotopes_in_r²SCAN": [{"change": "³⁴S in place of ³²S at S#2", "wavenumber_cm⁻¹": 250, "shift_cm⁻¹": -6.3}], "by_method_with_64_sites_and_one_k_point_cm⁻¹": {"r²SCAN": 255, "HSE06": 259, "PBEsol": 247, "RPBE": 243}, "methods'_range_as_%_of_their_mean": 6.7}, {"r²SCAN_wavenumber_cm⁻¹": 197, "degeneracy": 1, "lies": "in the gap between the host's phonon bands, from 179 to 295 cm⁻¹", "shares_of_its_kinetic_energy": {"S#2": 0.64, "In#5": 0.09, "In#4": 0.09, "In#6": 0.09}, "moves_for_a_longest_of_1": {"H#1": "0.04 0.04 -0.04", "S#2": "0.58 0.57 -0.58", "In#3": "0.04 0.04 -0.04", "In#4": "-0.13 -0.14 -0.05", "In#5": "0.06 -0.14 0.14", "In#6": "-0.13 0.06 0.13"}, "changes_of_bonds_with_those_moves": {"S#2–In#5": 0.53, "S#2–In#4": 0.53, "S#2–In#6": 0.54}, "direction_of_S#2's_move": "1° from a ⟨111⟩ direction", "isotopes_in_r²SCAN": [{"change": "³⁴S in place of ³²S at S#2", "wavenumber_cm⁻¹": 193, "shift_cm⁻¹": -3.7}]}], "modes_above_the_bands_on_the_defect's_other_atoms": [{"r²SCAN_wavenumber_cm⁻¹": 355, "atom_with_the_largest_share": "P (53%), 3.1 Å from the nearest light atom, with In at 2.53 Å, In at 2.53 Å, In at 2.53 Å, In at 2.57 Å and H at 3.07 Å"}, {"r²SCAN_wavenumber_cm⁻¹": 354, "atom_with_the_largest_share": "P (54%), 3.1 Å from the nearest light atom, with In at 2.53 Å, In at 2.53 Å, In at 2.53 Å, In at 2.57 Å and H at 3.07 Å"}, {"r²SCAN_wavenumber_cm⁻¹": 351, "atom_with_the_largest_share": "P (48%), 3.1 Å from the nearest light atom, with In at 2.53 Å, In at 2.53 Å, In at 2.53 Å, In at 2.57 Å and H at 3.07 Å"}], "light_atoms_in_r²SCAN": [{"atom": "H#1", "neighbours_Å": {"In#3": 1.872}, "principal_axes": [{"axis": "-0.57 -0.58 0.58", "force_constant_eV/Å²": 6.56, "own_wavenumber_cm⁻¹": 1331, "quartiles_cm⁻¹": [1330, 1330, 1330]}, {"axis": "0.06 0.68 0.73", "force_constant_eV/Å²": 1.8, "own_wavenumber_cm⁻¹": 697, "quartiles_cm⁻¹": [710, 710, 710]}, {"axis": "-0.82 0.45 -0.36", "force_constant_eV/Å²": 1.79, "own_wavenumber_cm⁻¹": 694, "quartiles_cm⁻¹": [700, 700, 700]}], "harmonic_zero_point_energy_saved_by_D_meV": 49}, {"atom": "S#2", "neighbours_Å": {"In#5": 2.585, "In#4": 2.585, "In#6": 2.587}, "principal_axes": [{"axis": "0.65 0.10 0.75", "force_constant_eV/Å²": 7.33, "own_wavenumber_cm⁻¹": 250, "quartiles_cm⁻¹": [260, 260, 260]}, {"axis": "0.49 -0.81 -0.32", "force_constant_eV/Å²": 7.31, "own_wavenumber_cm⁻¹": 249, "quartiles_cm⁻¹": [260, 260, 260]}, {"axis": "-0.58 -0.58 0.58", "force_constant_eV/Å²": 3.7, "own_wavenumber_cm⁻¹": 177, "quartiles_cm⁻¹": [130, 200, 200]}]}], "bonds_by_method_with_64_sites_and_one_k_point_Å": {"H#1–In#3": {"r²SCAN": 1.874, "HSE06": 1.869, "PBEsol": 1.888, "RPBE": 1.906}, "mean from S#2 to In#5, In#4 and In#6": {"r²SCAN": 2.584, "HSE06": 2.576, "PBEsol": 2.581, "RPBE": 2.593}}, "host_crystal": {"primitive_cell_Å": ["2.9534 -2.9534 0.0000", "-2.9534 0.0000 -2.9533", "2.9534 2.9534 0.0000"], "supercell_matrices": {"64 sites": [[-2, -4, -2], [-2, 0, 2], [-2, 0, -2]]}}, "run_times": ["r²SCAN relaxation, force constants and local modes, in VASP, in the small cell, on a 2×2×2 k-mesh (65 atoms): 6,447 s on 32 vCPUs (Intel Xeon).", "r²SCAN relaxation and displacements, in VASP, in the small cell (65 atoms): 885 s on 16 vCPUs (AMD EPYC).", "HSE06 relaxation and displacements, in VASP, in the small cell (65 atoms): 3,383 s on 32 vCPUs (Intel Xeon).", "PBEsol relaxation and displacements, in VASP, in the small cell (65 atoms): 626 s on 16 vCPUs (Intel Xeon).", "RPBE relaxation and displacements, in VASP, in the small cell (65 atoms): 453 s on 16 vCPUs (Intel Xeon).", "r²SCAN single point at another spin, in VASP, in the small cell (65 atoms): 215 s on 16 vCPUs (AMD EPYC)."]}